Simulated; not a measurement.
{"series": "Ordered monolayers: R = benzyl; bare Ag(111); 3.97 molecules per nm²", "what_changes": "the head", "about": "These values are gathered from the members' own records, and the series may have further members that aren't given here. A pair of members is compared in the methods that have both. The methods disagree on it if two put it in opposite orders, each by more than any stated margin, and it's otherwise too close to tell if one is within that margin. Signs are counted likewise. A percentage is null where the mean size is within the margin. Agreement between methods doesn't show that they're right.", "quantities": [{"quantity": "the energy of the equation, per molecule, in eV", "methods_and_checks": ["Plane-wave PAW DFT in VASP 6.6.1, at 0 K with no vibrations. rev-vdW-DF2 relaxed the structures, and r²SCAN+rVV10, optB88-vdW and BEEF-vdW are single points on those. These calculations missed our marks against measured monolayers, as their changes of work function are off by 69 to 87%, mostly too negative, and their energies are unchecked. A second, harder search of 55 random layers found a packing over 0.1 eV lower for 3 of them, by up to 0.3 eV (16%). It moved their changes of work function, which depend strongly on the packing, by about 0.14 eV (12%) on average, and by up to 1.6 eV."], "members": [{"member": "R–COOH → RCOO* + ½ H₂", "rev-vdW-DF2": -0.66, "r²SCAN+rVV10": -0.91, "optB88-vdW": -0.95, "BEEF-vdW": -0.24}, {"member": "R–PO(OH)₂ → RPO₃H* + ½ H₂", "rev-vdW-DF2": -1.46, "r²SCAN+rVV10": -1.76, "optB88-vdW": -1.77, "BEEF-vdW": -0.99}, {"member": "R–SH → RS* + ½ H₂", "rev-vdW-DF2": -1.08, "r²SCAN+rVV10": -1.24, "optB88-vdW": -1.25, "BEEF-vdW": -0.7}], "agreement": {"margin": 0.1, "all methods": {"on_each_member's_sign": {"agree": 3, "disagree": 0}, "on_each_pair's_order": {"agree": 3, "disagree": 0}}, "r²SCAN+rVV10 against rev-vdW-DF2": {"on_each_member's_sign": {"agree": 3, "disagree": 0}, "on_each_pair's_order": {"agree": 3, "disagree": 0}, "mean_difference": -0.237, "mean_absolute_difference_as_percent_of_the_mean_size": 22.2, "mean_absolute_difference_in_changes_between_members_as_percent_of_their_mean_size": 17.5}, "optB88-vdW against rev-vdW-DF2": {"on_each_member's_sign": {"agree": 3, "disagree": 0}, "on_each_pair's_order": {"agree": 3, "disagree": 0}, "mean_difference": -0.257, "mean_absolute_difference_as_percent_of_the_mean_size": 24.1, "mean_absolute_difference_in_changes_between_members_as_percent_of_their_mean_size": 17.5}, "BEEF-vdW against rev-vdW-DF2": {"on_each_member's_sign": {"agree": 3, "disagree": 0}, "on_each_pair's_order": {"agree": 3, "disagree": 0}, "mean_difference": 0.423, "mean_absolute_difference_as_percent_of_the_mean_size": 39.7, "mean_absolute_difference_in_changes_between_members_as_percent_of_their_mean_size": 11.2}}}, {"quantity": "the change of work function, in eV", "methods_and_checks": ["Plane-wave PAW DFT in VASP 6.6.1, at 0 K with no vibrations. rev-vdW-DF2 relaxed the structures, and r²SCAN+rVV10, optB88-vdW and BEEF-vdW are single points on those. These calculations missed our marks against measured monolayers, as their changes of work function are off by 69 to 87%, mostly too negative, and their energies are unchecked. A second, harder search of 55 random layers found a packing over 0.1 eV lower for 3 of them, by up to 0.3 eV (16%). It moved their changes of work function, which depend strongly on the packing, by about 0.14 eV (12%) on average, and by up to 1.6 eV."], "members": [{"member": "R–COOH → RCOO* + ½ H₂", "rev-vdW-DF2": -0.12, "r²SCAN+rVV10": -0.05, "optB88-vdW": -0.11, "BEEF-vdW": 0.1}, {"member": "R–PO(OH)₂ → RPO₃H* + ½ H₂", "rev-vdW-DF2": -0.48, "r²SCAN+rVV10": -0.43, "optB88-vdW": -0.46, "BEEF-vdW": -0.27}, {"member": "R–SH → RS* + ½ H₂", "rev-vdW-DF2": -0.63, "r²SCAN+rVV10": -0.53, "optB88-vdW": -0.59, "BEEF-vdW": -0.4}], "agreement": {"margin": 0.3, "all methods": {"on_each_member's_sign": {"agree": 1, "disagree": 0, "too_close_to_tell": 2}, "on_each_pair's_order": {"agree": 2, "disagree": 0, "too_close_to_tell": 1}}, "r²SCAN+rVV10 against rev-vdW-DF2": {"on_each_member's_sign": {"agree": 2, "disagree": 0, "too_close_to_tell": 1}, "on_each_pair's_order": {"agree": 2, "disagree": 0, "too_close_to_tell": 1}, "mean_difference": 0.0733, "mean_absolute_difference_as_percent_of_the_mean_size": 17.9, "mean_absolute_difference_in_changes_between_members_as_percent_of_their_mean_size": 9.8}, "optB88-vdW against rev-vdW-DF2": {"on_each_member's_sign": {"agree": 2, "disagree": 0, "too_close_to_tell": 1}, "on_each_pair's_order": {"agree": 2, "disagree": 0, "too_close_to_tell": 1}, "mean_difference": 0.0233, "mean_absolute_difference_as_percent_of_the_mean_size": 5.7, "mean_absolute_difference_in_changes_between_members_as_percent_of_their_mean_size": 5.9}, "BEEF-vdW against rev-vdW-DF2": {"on_each_member's_sign": {"agree": 1, "disagree": 0, "too_close_to_tell": 2}, "on_each_pair's_order": {"agree": 2, "disagree": 0, "too_close_to_tell": 1}, "mean_difference": 0.22, "mean_absolute_difference_as_percent_of_the_mean_size": 53.7, "mean_absolute_difference_in_changes_between_members_as_percent_of_their_mean_size": 3.9}}}]}